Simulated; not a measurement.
{"series": "Core-level shifts of the host's atoms around a guest on a site of Ga next to Hf on a site of Ga in β-Ga₂O₃", "what_changes": "the guest and the charge, and with them at times the shape or the kind of site", "about": "These values are gathered from the members' own records, and the series may have further members that aren't given here. A pair of members is compared in the methods that have both. The methods disagree on it if two put it in opposite orders, each by more than any stated margin, and it's otherwise too close to tell if one is within that margin. Signs are counted likewise. A percentage is null where the mean size is within the margin. Agreement between methods doesn't show that they're right.", "quantities": [{"quantity": "the O 1s shift of any O that is bonded to H, or else of the defect's own O, or else of the one whose bonds it changes most, or if our count of bonds finds none, of the one within 5.5 Å that has the largest initial-state shift, against its own site in the perfect crystal (or, if it's on none, the mean of the sites), in eV", "methods_and_checks": ["Each is a ΔSCF shift in VASP, with a whole core hole, on r²SCAN's structure in a cell of 170 sites, and is positive for a higher binding energy. A small v is a vacancy. This method missed its lab check: r²SCAN's shifts of hosts' atoms were a mean 56% off those measured for the same bonds at surfaces, at interfaces and in films, mostly too large at charged defects and too small at neutral ones, and its shifts of guests were 89% off. That of Si–H in silicon had the wrong sign, and no metal's line was checked."], "members": [{"member": "Al_Ga–Hf_Ga(+1)", "note": "The O is on or near a site of its own, 1.9 Å from the nearest part of the defect, and has 1 Ga at 1.86 Å, 1 Al at 1.92 Å and 1 Hf at 2.02 Å. The site of Ga that holds Al is of kind 2 of 2, which has 6 O at 1.94 to 2.07 Å in the perfect crystal. The site of Ga that holds Hf is of kind 2 of 2, which has 6 O at 1.94 to 2.07 Å in the perfect crystal.", "r²SCAN": 0.7, "HSE06": 0.71, "PBEsol": 0.66}, {"member": "Be_Ga–Hf_Ga(0)", "note": "The O is on or near a site of its own, 1.7 Å from the nearest part of the defect, and has 1 Be at 1.73 Å, 1 Ga at 1.97 Å and 1 Hf at 1.97 Å. The site of Ga that holds Hf is of kind 2 of 2, which has 6 O at 1.94 to 2.08 Å in the perfect crystal. The site of Ga that holds Be is of kind 1 of 2, which has 4 O at 1.84 to 1.87 Å in the perfect crystal. Another O's initial-state shift in r²SCAN is the other way, +0.29 eV against this one's -0.29.", "r²SCAN": -0.27, "HSE06": -0.27, "PBEsol": -0.26}, {"member": "Ca_Ga–Hf_Ga(0)", "note": "The O is on or near a site of its own, 2.1 Å from the nearest part of the defect, and has 2 Ga at 1.86 to 2.02 Å, 1 Hf at 2.09 Å and 1 Ca at 2.35 Å. The site of Ga that holds Ca is of kind 2 of 2, which has 6 O at 1.94 to 2.07 Å in the perfect crystal. The site of Ga that holds Hf is of kind 2 of 2, which has 6 O at 1.94 to 2.07 Å in the perfect crystal. Another O's initial-state shift in r²SCAN is the other way, +0.30 eV against this one's -0.23.", "r²SCAN": -0.07, "HSE06": -0.06, "PBEsol": -0.09}], "agreement": {"margin": 0.1, "all methods": {"on_each_member's_sign": {"agree": 2, "disagree": 0, "too_close_to_tell": 1}, "on_each_pair's_order": {"agree": 3, "disagree": 0}}, "HSE06 against r²SCAN": {"on_each_member's_sign": {"agree": 2, "disagree": 0, "too_close_to_tell": 1}, "on_each_pair's_order": {"agree": 3, "disagree": 0}, "mean_difference": 0.00667, "mean_absolute_difference_as_percent_of_the_mean_size": 1.9, "mean_absolute_difference_in_changes_between_members_as_percent_of_their_mean_size": 1.0}, "PBEsol against r²SCAN": {"on_each_member's_sign": {"agree": 2, "disagree": 0, "too_close_to_tell": 1}, "on_each_pair's_order": {"agree": 3, "disagree": 0}, "mean_difference": -0.0167, "mean_absolute_difference_as_percent_of_the_mean_size": 6.7, "mean_absolute_difference_in_changes_between_members_as_percent_of_their_mean_size": 5.2}}}]}